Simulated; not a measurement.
{"formula": "Ba3SnO", "space_group": "Imma", "property": "plasma frequency and Fermi velocity", "method": {"name": "r²SCAN+rVV10", "program": "The DFT code and BoltzTraP2 26.3.1", "known_error": "In our tests on 28 metals, its plasma frequencies missed the measured ones by 13% in the median and were mostly too high, most of all in the magnets Fe and FeSn, at 1.7 and 2.6 times the measured."}, "notes": ["BoltzTraP2 interpolated the bands from 5373 irreducible k-points. The sums over the Fermi surface are at 300 K, without spin–orbit coupling. The plasma frequency is Drude's, unscreened. All electrons are taken to have one mean free path λ, which isn't calculated. Correlations that make electrons heavier are left out."], "caution": "Some of these results are doubtful; see the notes after them.", "values": {"plasma_frequency_eV": 0.47, "rms_fermi_velocity_1e5_m_per_s": 3.98, "resistivity_times_mean_free_path_1e-16_ohm_m2": 940, "lowest_plasma_frequency_eV": 0.46, "highest_plasma_frequency_eV": 0.48, "resistivity_times_mean_free_path_along_best_axis_1e-16_ohm_m2": 913, "resistivity_times_mean_free_path_along_worst_axis_1e-16_ohm_m2": 982}, "structure": {"cell": {"a": 7.686, "b": 10.868, "c": 7.695}, "sites": [["Ba", "4e", 0, 0.25, 0.0211], ["Ba", "8g", 0.25, 0.5106, 0.25], ["Sn", "4e", 0, 0.25, 0.5002], ["O", "4a", 0, 0, 0]], "relaxed_in": "r²SCAN+rVV10", "starting_structure": "a guess, made by putting other elements into another crystal's structure, and relaxing or resizing it with learned potentials"}, "ground_state": {"method": "r²SCAN+rVV10", "program": "dft", "energy_above_hull_meV_per_atom": 0, "magnetic_order": "none"}, "notes_on_the_results": {"notes": ["The plasma frequency is 0.48 eV along c, 0.48 along a and 0.46 along b, with a root mean square of 0.47.", "The resistivity times λ is 913 × 10⁻¹⁶ Ω m² along c, 928 along a and 982 along b, with a harmonic mean of 940.", "In this method it has few carriers, whose number rests on a slight overlap of the bands, so these figures are only rough.", "The remaining notes are on the crystal's structure and ground state.", "The crystal's relaxation began in space group Pnma with 20 atoms in the primitive cell, and ended within 0.03 Å of the higher symmetry of space group Imma.", "The ground state's bands, in r²SCAN+rVV10, touch or overlap only slightly, and that functional can close a real gap."]}, "run_times": {"this_property": ["r²SCAN+rVV10 single point with band energies, 13 runs (10 atoms, 5×5×5 k-mesh): from 8 s (bands at 46 k-points) to 69 s (bands at 1,791 k-points) on 16 vCPUs (AMD EPYC), summing to 6.3 min.", "BoltzTraP2, band interpolation and Boltzmann transport, 5 runs (10 atoms, 11 bands): from 2 s (46 irreducible k-points) to 15 s (1,963 irreducible k-points) on 4 vCPUs (AMD EPYC), summing to 27 s.", "BoltzTraP2, band interpolation and Boltzmann transport (10 atoms, 11 bands, 5,373 irreducible k-points): 1.7 min on 32 vCPUs (Intel Xeon).", "Together these used 2.6 vCPU-hours."]}}